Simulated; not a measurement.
{"series": "Competing phases: perovskite BaTiO₃ with 2 Sr for Ba in 8 formula units, made neutral, with its cations in a quasi-random order, stress-free", "what_changes": "what makes it neutral", "about": "These values are gathered from the members' own records, and the series may have further members that aren't given here. A pair of members is compared in the methods that have both. The methods disagree on it if two put it in opposite orders, each by more than any stated margin, and it's otherwise too close to tell if one is within that margin. Signs are counted likewise. A percentage is null where the mean size is within the margin. Agreement between methods doesn't show that they're right.", "quantities": [{"quantity": "its energy over the compounds into which it could split, in meV per formula unit", "methods_and_checks": ["DFT in VASP at 0 K, in small ordered cells, from structures that the learned potential PET-MAD proposed. Each functional has its own relaxations, but for HSE06, which is on the r²SCAN+rVV10 structures. For such cells it has no check against measurements. A doped cell is one arrangement in one shape of cell, either of which can decide the sign of a change."], "members": [{"member": "2 Hf for Ti", "note": "As the cell repeats, its added Sr and Hf atoms form endless rows of sites under 4 Å apart.", "r²SCAN+rVV10": 1.3, "PBEsol": 17.8, "LDA": 30.8, "HSE06": -7.2}, {"member": "2 Zr for Ti", "note": "As the cell repeats, its added Sr and Zr atoms form endless rows of sites under 4 Å apart.", "r²SCAN+rVV10": 6.7, "PBEsol": 21.6, "LDA": 38.5, "HSE06": -6.6}], "agreement": {"margin": 1.5, "all methods": {"on_each_member's_sign": {"agree": 0, "disagree": 2}, "on_each_pair's_order": {"agree": 0, "disagree": 0, "too_close_to_tell": 1}}, "PBEsol against r²SCAN+rVV10": {"on_each_member's_sign": {"agree": 1, "disagree": 0, "too_close_to_tell": 1}, "on_each_pair's_order": {"agree": 1, "disagree": 0}, "mean_difference": 15.7, "mean_absolute_difference_as_percent_of_the_mean_size": 392.5, "mean_absolute_difference_in_changes_between_members_as_percent_of_their_mean_size": 29.6}, "LDA against r²SCAN+rVV10": {"on_each_member's_sign": {"agree": 1, "disagree": 0, "too_close_to_tell": 1}, "on_each_pair's_order": {"agree": 1, "disagree": 0}, "mean_difference": 30.6, "mean_absolute_difference_as_percent_of_the_mean_size": 766.2, "mean_absolute_difference_in_changes_between_members_as_percent_of_their_mean_size": 42.6}, "HSE06 against r²SCAN+rVV10": {"on_each_member's_sign": {"agree": 0, "disagree": 1, "too_close_to_tell": 1}, "on_each_pair's_order": {"agree": 0, "disagree": 0, "too_close_to_tell": 1}, "mean_difference": -10.9, "mean_absolute_difference_as_percent_of_the_mean_size": 272.5, "mean_absolute_difference_in_changes_between_members_as_percent_of_their_mean_size": 88.9}}}]}